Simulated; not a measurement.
{"series": "Paramagnetic pairs with P on a site of C in 4H-SiC, at the charge +2", "what_changes": "its partner (a small v is a vacancy)", "about": "These values are gathered from the members' own records, and the series may have further members that aren't given here. A pair of members is compared in the methods that have both. The methods disagree on it if two put it in opposite orders, each by more than any stated margin, and it's otherwise too close to tell if one is within that margin. Signs are counted likewise. A percentage is null where the mean size is within the margin. Agreement between methods doesn't show that they're right.", "quantities": [{"quantity": "the principal hyperfine coupling of ¹³C, for the shell and along the axis where it's largest in HSE06, in MHz", "methods_and_checks": ["These are calculated by DFT in VASP, in HSE06, a dielectric-dependent PBE0, r²SCAN and PBEsol, all at HSE06's static structure, with no spin–orbit coupling. Even in the hybrids, a small isotropic part can be off by tens of per cent or more for that reason, as each record's tests on radicals show. Each cell has one k-point. For the same spin density a coupling goes as 1/S. Against measured couplings, HSE06's median error in size was 7% for nuclei other than transition-metal guests' own, which passed our check, and 39% for those, which missed it: d³ and d⁵ ions were too small, and the d⁷ and d⁸ ions of Co, Ni and Cu too large."], "members": [{"member": "Mg_Si, S = 3/2", "note": "on the quasi-cubic site of C and the quasi-cubic site of Si; another state is close", "HSE06": 51.4, "DD-PBE0": 46.0, "r²SCAN": 61.5}, {"member": "v_C, S = 1/2", "note": "on the quasi-cubic site of C and the quasi-cubic site of C", "HSE06": 30.1, "DD-PBE0": 29.6, "r²SCAN": 33.0, "PBEsol": 28.8}]}, {"quantity": "the principal hyperfine coupling of ²⁹Si, for the shell and along the axis where it's largest in HSE06, in MHz", "methods_and_checks": ["These are calculated by DFT in VASP, in HSE06, a dielectric-dependent PBE0, r²SCAN and PBEsol, all at HSE06's static structure, with no spin–orbit coupling. Even in the hybrids, a small isotropic part can be off by tens of per cent or more for that reason, as each record's tests on radicals show. Each cell has one k-point. For the same spin density a coupling goes as 1/S. Against measured couplings, HSE06's median error in size was 7% for nuclei other than transition-metal guests' own, which passed our check, and 39% for those, which missed it: d³ and d⁵ ions were too small, and the d⁷ and d⁸ ions of Co, Ni and Cu too large."], "members": [{"member": "Mg_Si, S = 3/2", "note": "on the quasi-cubic site of C and the quasi-cubic site of Si; another state is close", "HSE06": 10.8, "DD-PBE0": 9.59, "r²SCAN": 10.1, "PBEsol": 6.7}, {"member": "v_C, S = 1/2", "note": "on the quasi-cubic site of C and the quasi-cubic site of C", "HSE06": -188.0, "DD-PBE0": -187.0, "r²SCAN": -205.0, "PBEsol": -187.0}], "agreement": {"margin": 1.0, "all methods": {"on_each_member's_sign": {"agree": 2, "disagree": 0}, "on_each_pair's_order": {"agree": 1, "disagree": 0}}, "DD-PBE0 against HSE06": {"on_each_member's_sign": {"agree": 2, "disagree": 0}, "on_each_pair's_order": {"agree": 1, "disagree": 0}, "mean_difference": -0.105, "mean_absolute_difference_as_percent_of_the_mean_size": 1.1, "mean_absolute_difference_in_changes_between_members_as_percent_of_their_mean_size": 1.1}, "r²SCAN against HSE06": {"on_each_member's_sign": {"agree": 2, "disagree": 0}, "on_each_pair's_order": {"agree": 1, "disagree": 0}, "mean_difference": -8.85, "mean_absolute_difference_as_percent_of_the_mean_size": 8.9, "mean_absolute_difference_in_changes_between_members_as_percent_of_their_mean_size": 8.2}, "PBEsol against HSE06": {"on_each_member's_sign": {"agree": 2, "disagree": 0}, "on_each_pair's_order": {"agree": 1, "disagree": 0}, "mean_difference": -1.55, "mean_absolute_difference_as_percent_of_the_mean_size": 2.6, "mean_absolute_difference_in_changes_between_members_as_percent_of_their_mean_size": 2.6}}}]}